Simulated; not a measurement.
{"formula": "Zn16Al13", "space_group": "I-43m", "property": "plasma frequency and Fermi velocity", "method": {"name": "r²SCAN", "program": "The DFT code and BoltzTraP2 26.3.1", "known_error": "In our tests on 28 metals, its plasma frequencies missed the measured ones by 13% in the median and were mostly too high, most of all in the magnets Fe and FeSn, at 1.7 and 2.6 times the measured."}, "notes": ["BoltzTraP2 interpolated the bands from 897 irreducible k-points. The sums over the Fermi surface are at 300 K, without spin–orbit coupling. The plasma frequency is Drude's, unscreened. All electrons are taken to have one mean free path λ, which isn't calculated. Correlations that make electrons heavier are left out."], "structure": {"cell": {"a": 9.716}, "sites": [["Zn", "8c", 0.1622, 0.1622, 0.1622], ["Zn", "24g", 0.1368, 0.1368, 0.4436], ["Al", "2a", 0, 0, 0], ["Al", "24g", 0.0976, 0.0976, 0.709]], "relaxed_in": "r²SCAN", "starting_structure": "a guess, made by putting other elements into another crystal's structure, and relaxing or resizing it with learned potentials"}, "values": {"plasma_frequency_eV": 5.61, "rms_fermi_velocity_1e5_m_per_s": 8.77, "resistivity_times_mean_free_path_1e-16_ohm_m2": 14.9}, "ground_state": {"method": "r²SCAN", "program": "dft", "energy_above_hull_meV_per_atom": 103, "magnetic_order": "none"}, "notes_on_the_results": {"notes": ["On their own k-mesh, these sums have 0.25 states per eV and atom at the Fermi level."]}, "run_times": {"this_property": ["r²SCAN single point with band energies, 11 runs (29 atoms, 5×5×5 k-mesh): from 12 s (bands at 16 k-points) to 4.0 min (bands at 320 k-points) on 16 vCPUs, summing to 18 min.", "BoltzTraP2, band interpolation and Boltzmann transport, 6 runs (29 atoms): from 9 s (12 bands, 16 irreducible k-points) to 29 s (14 bands, 897 irreducible k-points) on 4 vCPUs (Intel Xeon), summing to 97 s.", "Together these used 4.9 vCPU-hours."]}}